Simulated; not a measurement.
{"subject": "Diffusion of Si along the (10-12)[1-210] symmetric tilt boundary of Ru (hcp)", "series": ["Solutes and the host's own atoms diffusing along the (10-12)[1-210] symmetric tilt boundary of Ru (hcp), in which the moving element changes", "Diffusion of Si along grain boundaries of Ru (hcp), in which the boundary changes", "Diffusion of Si along the (10-12)[1-210] symmetric tilt boundary of metals, in which the host changes"], "method": "Plane-wave PAW r²SCAN, at a cutoff of 450 eV, with no spin–orbit coupling, zero-point energy, tunnelling or entropy. The periodic cell has 128 sites and one defect, 8.3 Å from its images. Its size is fixed, as are the atoms at its second boundary, 12.7 Å away. The perfect crystal's cell has 96 sites, and meshes that are about as dense. A learned potential proposed the defect's forms and the hops between them, some of several atoms at once, within about 4.5 Å of the boundary. An optimiser of ours then relaxed on r²SCAN's forces the forms that might be lowest, and the forms and saddles of the lowest routes, aiming at 0.03 eV/Å, on 6 k-points and with a Gaussian smearing of 0.25 eV. Those runs had no spin. It passed by those of the host's hops that the potential, corrected by the case's DFT results, put about 0.3 eV or more under their route's top. Hops in which atoms pass from site to site in a ring round the cell were left out. Each relaxed hop was traced from end to end, in steps that move no atom by more than about 1 Å, so a short one may have no points but its ends and its top. No frequencies were calculated. Each energy is a single point on 36 k-points, with a search for lower electronic states, extrapolated from a smearing of 0.15 eV. There the program solves a few k-points and interpolates to the rest, and the search's trials take a coarser mesh. The other methods are such single points on r²SCAN's deciding structures, on 36 k-points, scaled to their own volume of Ru: PBEsol (360 eV, lengths × 0.9954) and RPBE (360 eV, lengths × 1.0116). Lengths, charges and moments are r²SCAN's. A route is a chain of hops that carries Si on without end, at least partly along the named direction, and its migration barrier is its highest point over that defect's lowest form. A guest and its vacancy or extra atom travel together, within about half the cell's width, so routes on which they part are left out. Each activation energy counts from the lowest state in its own cell, so where the boundary binds the mover it can have a higher one than the crystal and still carry more. An activation energy adds the cost of forming that defect from the lowest state of Si in the same cell, with the host's atoms taken from or given to the perfect crystal.", "known_errors": "In random cases without a gap, a second search, twice as hard and on another potential, changed the easiest direction's value by 0.03 eV on average (2% of the mean value), and by over 0.1 eV in 4 of 32, and the other direction's by 0.02 eV on average (1% of the mean value), and by over 0.1 eV in 3 of 32. In tests, mostly of metals' grain boundaries, a new search in a cell of about twice the area changed the easiest direction's value by 0.15 eV on average (8% of the mean value), and by over 0.1 eV in 7 of 12, and the other direction's by 0.13 eV on average (6% of the mean value), and by over 0.1 eV in 3 of 11. One ordered boundary or interface at 0 K isn't a real one, which is more disordered and has many routes.", "lab_check": "This sort missed its lab check, of activation energies in metals. Differences between guests in one metal were off by 0.41 eV, or 148% of their measured size. Differences between metals' self-diffusion were off by 0.50 eV, or 54% of their measured size. Most guests' measurements are of the triple product, which includes segregation, and were compared with the route's top over the guest in the perfect crystal. The median of three of our higher-energy boundaries stood for a polycrystal. Each was taken in its easiest direction, though a real polycrystal needs the harder ones too.", "clean_boundary": {"method": "r²SCAN", "crystal": "hcp", "disorientation_deg": 84.59, "energy_J_m2": 0.97, "excess_volume_A": 0.09, "work_of_separation_J_m2": 5.69, "roomiest_hole_radius_A": 1.89, "roomiest_hole_radius_in_the_bulk_A": 1.89, "repeat_in_coincidence_cells": 1, "found_by": "A search of 2,447 trials on interatomic potentials, ranked by the learned PET-MAD, varied the grains' slide, the boundary's number of atoms and its repeat, at the crystal's composition. r²SCAN relaxed the lowest candidates, and this is the lowest of those that ended soundly, or the simplest that ties with it."}, "doubts": ["Some of these results are doubtful; see the notes after them."], "in_the_perfect_crystal": [{"defect": "Si on a site", "searched": {"PET-MAD": {"starts": 5, "forms": 1}, "r²SCAN": {"forms": 1}}, "forms": [{"form": "A", "Si": {"neighbours_A": {"Ru": [2.64, 2.64, 2.64, 2.64, 2.64, 2.64, 2.71, 2.71, 2.71, 2.71, 2.71, 2.72]}, "next_atom_beyond_those_A": 3.78, "Voronoi_volume_A3": 13.5, "from_the_nearest_Ru_site_A": 0.0, "Bader_charge_e": 0.35}, "over_the_lowest_form_eV": {"r²SCAN": 0.0}}], "lowest_form_over_the_lowest_state_of_Si_here_eV": {"r²SCAN": 0.0, "PBEsol": 0.0, "RPBE": 0.0}}, {"defect": "Si in place of Ru, with one Ru vacancy", "searched": {"PET-MAD": {"starts": 40, "forms": 11, "paths": 30}, "r²SCAN": {"forms": 4, "paths": 2, "further_tops_looked_at": 1}}, "forms": [{"form": "A", "Si": {"neighbours_A": {"Ru": [2.61, 2.61, 2.66, 2.66, 2.66, 2.66, 2.66, 2.7, 2.7, 2.73, 2.73]}, "next_atom_beyond_those_A": 3.77, "Voronoi_volume_A3": 14.5, "from_the_nearest_Ru_site_A": 0.02, "Bader_charge_e": 0.31}, "emptiest_Ru_site_before_it_was_emptied": {"neighbours_A": {"Ru": [2.64, 2.64, 2.64, 2.64, 2.64, 2.64, 2.7, 2.7, 2.7, 2.7, 2.7, 2.7]}, "next_atom_beyond_those_A": 3.78, "Voronoi_volume_A3": 13.5}, "nearest_atom_to_that_site_now_A": 2.6, "Si_to_that_A": 2.62, "over_the_lowest_form_eV": {"r²SCAN": 0.0}}, {"form": "B", "Si": {"neighbours_A": {"Ru": [2.63, 2.63, 2.63, 2.63, 2.64, 2.64, 2.66, 2.68, 2.73, 2.74, 2.75]}, "next_atom_beyond_those_A": 3.75, "Voronoi_volume_A3": 14.5, "from_the_nearest_Ru_site_A": 0.04, "Bader_charge_e": 0.3}, "emptiest_Ru_site_before_it_was_emptied": {"neighbours_A": {"Ru": [2.64, 2.64, 2.64, 2.64, 2.64, 2.64, 2.7, 2.7, 2.7, 2.7, 2.7, 2.7]}, "next_atom_beyond_those_A": 3.78, "Voronoi_volume_A3": 13.5}, "nearest_atom_to_that_site_now_A": 2.61, "Si_to_that_A": 2.71, "over_the_lowest_form_eV": {"r²SCAN": 0.09}}], "lowest_form_over_the_lowest_state_of_Si_here_eV": {"r²SCAN": 2.53, "PBEsol": 2.74, "RPBE": 2.38}, "main_hops": [{"hop": 1, "between_forms": ["A", "A"], "atoms_that_move_A": [["Si", 2.6]], "Si_at_the_top": {"neighbours_A": {"Ru": [2.37, 2.37, 2.37, 2.37]}, "next_atom_beyond_those_A": 2.99, "Voronoi_volume_A3": 16.8, "Bader_charge_e": 0.76}, "top_over_its_two_ends_eV": {"r²SCAN": [0.66, 0.66]}, "top_over_the_lowest_form_eV": {"r²SCAN": 0.66}}, {"hop": 2, "between_forms": ["A", "B"], "atoms_that_move_A": [["Ru", 2.58]], "Ru_at_the_top": {"neighbours_A": {"Si": [2.35], "Ru": [2.42, 2.5, 2.63, 2.79, 2.83]}, "next_atom_beyond_those_A": 3.06, "Voronoi_volume_A3": 17.2, "Bader_charge_e": -0.17}, "top_over_its_two_ends_eV": {"r²SCAN": [1.79, 1.7]}, "top_over_the_lowest_form_eV": {"r²SCAN": 1.79}}], "lowest_route_in_any_direction": {"hops_in_a_repeat": 6, "repeat_A": 4.26, "highest_hop": 2, "migration_barrier_eV": {"r²SCAN": 1.79, "PBEsol": 1.88, "RPBE": 1.64}}}, {"defect": "Si as an interstitial, or on a site beside an interstitial Ru atom", "not_calculated": "The learned potential put this defect's forms, and any routes that it found, over 1 eV above another's."}], "at_the_boundary": [{"defect": "Si on a site", "searched": {"PET-MAD": {"starts": 22, "forms": 6}, "r²SCAN": {"forms": 1}}, "forms": [{"form": "A", "Si": {"height_A": 0.0, "neighbours_A": {"Ru": [2.5, 2.5, 2.51, 2.51, 2.57, 2.57, 2.57, 2.57, 2.63, 2.78, 2.78]}, "next_atom_beyond_those_A": 3.51, "Voronoi_volume_A3": 12.6, "from_the_nearest_Ru_site_A": 0.08, "Bader_charge_e": 0.49}, "over_the_lowest_form_eV": {"r²SCAN": 0.0}}], "lowest_form_over_the_lowest_state_of_Si_here_eV": {"r²SCAN": 0.0, "PBEsol": 0.0, "RPBE": 0.0}}, {"defect": "Si in place of Ru, with one Ru vacancy", "searched": {"PET-MAD": {"starts": 122, "forms": 98, "paths": 233}, "r²SCAN": {"forms": 12, "paths": 12}}, "forms": [{"form": "A", "Si": {"height_A": 0.0, "neighbours_A": {"Ru": [2.47, 2.47, 2.51, 2.51, 2.54, 2.54, 2.56, 2.56, 2.64, 2.82]}, "next_atom_beyond_those_A": 3.47, "Voronoi_volume_A3": 12.9, "from_the_nearest_Ru_site_A": 0.11, "Bader_charge_e": 0.48}, "emptiest_Ru_site_before_it_was_emptied": {"height_A": 0.0, "neighbours_A": {"Ru": [2.53, 2.53, 2.53, 2.53, 2.59, 2.64, 2.64, 2.64, 2.64, 2.7, 2.7]}, "next_atom_beyond_those_A": 3.55, "Voronoi_volume_A3": 12.9}, "nearest_atom_to_that_site_now_A": 2.41, "Si_to_that_A": 2.69, "over_the_lowest_form_eV": {"r²SCAN": 0.0}}, {"form": "B", "Si": {"height_A": 2.04, "neighbours_A": {"Ru": [2.42, 2.49, 2.49, 2.5, 2.54, 2.62, 2.63, 2.67, 2.93, 3.03, 3.13]}, "next_atom_beyond_those_A": 3.62, "Voronoi_volume_A3": 13.7, "from_the_nearest_Ru_site_A": 0.12, "Bader_charge_e": 0.46}, "emptiest_Ru_site_before_it_was_emptied": {"height_A": 1.95, "neighbours_A": {"Ru": [2.53, 2.53, 2.59, 2.6, 2.6, 2.67, 2.67, 2.7, 2.7, 2.81, 2.93, 2.93]}, "next_atom_beyond_those_A": 3.66, "Voronoi_volume_A3": 13.6}, "nearest_atom_to_that_site_now_A": 2.29, "Si_to_that_A": 2.79, "over_the_lowest_form_eV": {"r²SCAN": 1.14}}, {"form": "C", "Si": {"height_A": 3.05, "neighbours_A": {"Ru": [2.46, 2.48, 2.51, 2.53, 2.55, 2.58, 2.64, 2.68, 2.72, 2.85]}, "next_atom_beyond_those_A": 3.37, "Voronoi_volume_A3": 14.1, "from_the_nearest_Ru_site_A": 0.23, "Bader_charge_e": 0.47}, "emptiest_Ru_site_before_it_was_emptied": {"height_A": 1.31, "neighbours_A": {"Ru": [2.62, 2.64, 2.64, 2.65, 2.65, 2.67, 2.67, 2.7, 2.7, 2.71, 2.71, 2.81]}, "next_atom_beyond_those_A": 3.66, "Voronoi_volume_A3": 13.6}, "nearest_atom_to_that_site_now_A": 2.33, "Si_to_that_A": 2.6, "over_the_lowest_form_eV": {"r²SCAN": 1.45}}, {"form": "D", "Si": {"height_A": 1.25, "neighbours_A": {"Ru": [2.48, 2.51, 2.54, 2.59, 2.6, 2.62, 2.63, 2.76, 2.78, 2.8]}, "next_atom_beyond_those_A": 3.15, "Voronoi_volume_A3": 14.0, "from_the_nearest_Ru_site_A": 0.21, "Bader_charge_e": 0.37}, "emptiest_Ru_site_before_it_was_emptied": {"height_A": 1.31, "neighbours_A": {"Ru": [2.62, 2.64, 2.64, 2.65, 2.65, 2.67, 2.67, 2.7, 2.7, 2.71, 2.71, 2.81]}, "next_atom_beyond_those_A": 3.66, "Voronoi_volume_A3": 13.6}, "nearest_atom_to_that_site_now_A": 2.39, "Si_to_that_A": 2.72, "over_the_lowest_form_eV": {"r²SCAN": 1.55}}, {"form": "E", "Si": {"height_A": 1.27, "neighbours_A": {"Ru": [2.47, 2.54, 2.58, 2.62, 2.63, 2.65, 2.72, 2.82, 2.82, 2.87, 2.87]}, "next_atom_beyond_those_A": 3.55, "Voronoi_volume_A3": 14.6, "from_the_nearest_Ru_site_A": 0.4, "Bader_charge_e": 0.36}, "emptiest_Ru_site_before_it_was_emptied": {"height_A": 2.92, "neighbours_A": {"Ru": [2.6, 2.6, 2.63, 2.63, 2.63, 2.65, 2.65, 2.7, 2.7, 2.74, 2.74, 2.94]}, "next_atom_beyond_those_A": 3.77, "Voronoi_volume_A3": 13.6}, "nearest_atom_to_that_site_now_A": 2.28, "Si_to_that_A": 2.41, "over_the_lowest_form_eV": {"r²SCAN": 1.57}}], "lowest_form_over_the_lowest_state_of_Si_here_eV": {"r²SCAN": 1.21, "PBEsol": 1.33, "RPBE": 1.15}, "main_hops": [{"hop": 1, "between_forms": ["E", "C"], "atoms_that_move_A": [["Si", 2.39]], "Si_at_the_top": {"height_A": 2.06, "neighbours_A": {"Ru": [2.31, 2.33, 2.44, 2.48, 2.67]}, "next_atom_beyond_those_A": 3.0, "Voronoi_volume_A3": 16.1, "Bader_charge_e": 0.75}, "top_over_its_two_ends_eV": {"r²SCAN": [0.51, 0.62]}, "top_over_the_lowest_form_eV": {"r²SCAN": 2.08}}, {"hop": 2, "between_forms": ["B", "B"], "atoms_that_move_A": [["Si", 2.87]], "Si_at_the_top": {"height_A": 2.13, "neighbours_A": {"Ru": [2.26, 2.26, 2.29]}, "next_atom_beyond_those_A": 2.71, "Voronoi_volume_A3": 16.5, "Bader_charge_e": 1.2}, "top_over_its_two_ends_eV": {"r²SCAN": [1.07, 1.07]}, "top_over_the_lowest_form_eV": {"r²SCAN": 2.21}}, {"hop": 3, "between_forms": ["one that isn't listed", "B"], "atoms_that_move_A": [["Ru", 2.13]], "Ru_at_the_top": {"height_A": 1.1, "neighbours_A": {"Si": [2.34], "Ru": [2.53, 2.55, 2.6, 2.77, 2.85, 2.96, 3.03]}, "next_atom_beyond_those_A": 3.21, "Voronoi_volume_A3": 16.8, "Bader_charge_e": -0.19}, "top_over_the_lowest_form_eV": {"r²SCAN": 2.22}}, {"hop": 4, "between_forms": ["D", "E"], "atoms_that_move_A": [["Ru", 2.26]], "Ru_at_the_top": {"height_A": 2.06, "neighbours_A": {"Si": [2.34], "Ru": [2.49, 2.56, 2.58, 2.66, 2.92, 3.01, 3.01]}, "next_atom_beyond_those_A": 3.19, "Voronoi_volume_A3": 16.7, "Bader_charge_e": -0.2}, "top_over_its_two_ends_eV": {"r²SCAN": [1.24, 1.23]}, "top_over_the_lowest_form_eV": {"r²SCAN": 2.79}}], "lowest_route_along_[1-210]": {"hops_in_a_repeat": 8, "repeat_A": {"[1-210]": 2.7, "[10-1-1]": 0.0}, "highest_hop": 3, "migration_barrier_eV": {"r²SCAN": 2.22, "PBEsol": 2.33, "RPBE": 2.04}}, "lowest_route_along_[10-1-1]": {"hops_in_a_repeat": 12, "repeat_A": {"[1-210]": 0.0, "[10-1-1]": 6.33}, "highest_hop": 4, "migration_barrier_eV": {"r²SCAN": 2.79, "PBEsol": 2.87, "RPBE": 2.56}}}, {"defect": "Si as an interstitial, or on a site beside an interstitial Ru atom", "searched": {"PET-MAD": {"starts": 147, "forms": 48, "paths": 780}, "r²SCAN": {"forms": 10, "paths": 12, "further_tops_looked_at": 13}}, "forms": [{"form": "A", "Si": {"height_A": 1.06, "neighbours_A": {"Ru": [2.17, 2.21, 2.22, 2.3, 2.44, 2.45]}, "next_atom_beyond_those_A": 2.9, "Voronoi_volume_A3": 11.8, "from_the_nearest_Ru_site_A": 1.72, "Bader_charge_e": 1.46}, "over_the_lowest_form_eV": {"r²SCAN": 0.0}}, {"form": "B", "Si": {"height_A": 4.15, "neighbours_A": {"Ru": [2.16, 2.22, 2.22, 2.36, 2.44, 2.44, 2.69, 2.69]}, "next_atom_beyond_those_A": 3.24, "Voronoi_volume_A3": 11.5, "from_the_nearest_Ru_site_A": 1.53, "Bader_charge_e": 1.39}, "host_atoms_well_off_their_sites": 2, "over_the_lowest_form_eV": {"r²SCAN": 0.07}}, {"form": "C", "Si": {"height_A": 3.36, "neighbours_A": {"Ru": [2.28, 2.34, 2.45, 2.52, 2.55, 2.59, 2.69, 2.72, 2.79]}, "next_atom_beyond_those_A": 2.92, "Voronoi_volume_A3": 12.7, "from_the_nearest_Ru_site_A": 0.46, "Bader_charge_e": 0.84}, "Ru_atom_farthest_off_a_site": {"height_A": 1.27, "neighbours_A": {"Ru": [2.24, 2.27, 2.39, 2.6, 2.68, 2.69, 2.79, 2.86], "Si": [2.28]}, "next_atom_beyond_those_A": 3.44, "Voronoi_volume_A3": 12.4, "from_the_nearest_Ru_site_A": 1.43}, "Si_to_that_A": 2.28, "host_atoms_well_off_their_sites": 2, "over_the_lowest_form_eV": {"r²SCAN": 1.55}}], "lowest_form_over_the_lowest_state_of_Si_here_eV": {"r²SCAN": 2.83, "PBEsol": 3.04, "RPBE": 2.61}, "main_hops": [{"hop": 1, "between_forms": ["A", "A"], "atoms_that_move_A": [["Si", 2.69]], "Si_at_the_top": {"height_A": 1.23, "neighbours_A": {"Ru": [2.08, 2.14, 2.34, 2.34, 2.51, 2.51]}, "next_atom_beyond_those_A": 2.67, "Voronoi_volume_A3": 11.6, "Bader_charge_e": 1.36}, "top_over_its_two_ends_eV": {"r²SCAN": [0.82, 0.82]}, "top_over_the_lowest_form_eV": {"r²SCAN": 0.82}}, {"hop": 2, "between_forms": ["one that isn't listed", "one that isn't listed"], "atoms_that_move_A": [["Ru", 1.47], ["Ru", 1.33], ["Ru", 1.28], ["Ru", 1.13]], "Ru_at_the_top": {"height_A": 2.25, "neighbours_A": {"Ru": [2.24, 2.25, 2.31, 2.38]}, "next_atom_beyond_those_A": 2.63, "Voronoi_volume_A3": 12.9, "Bader_charge_e": 0.01}, "top_over_the_lowest_form_eV": {"r²SCAN": 2.92}}, {"hop": 3, "between_forms": ["B", "C"], "atoms_that_move_A": [["Si", 2.98], ["Ru", 2.11], ["Ru", 1.01], ["Ru", 1.01], ["Ru", 0.94]], "Si_at_the_top": {"height_A": 3.3, "neighbours_A": {"Ru": [2.25, 2.32, 2.33, 2.41, 2.5, 2.59, 2.72]}, "next_atom_beyond_those_A": 2.9, "Voronoi_volume_A3": 12.6, "Bader_charge_e": 1.12}, "top_over_its_two_ends_eV": {"r²SCAN": [2.94, 1.45]}, "top_over_the_lowest_form_eV": {"r²SCAN": 3.01}}], "lowest_route_along_[1-210]": {"hops_in_a_repeat": 2, "repeat_A": {"[1-210]": 2.7, "[10-1-1]": 0.0}, "highest_hop": 1, "migration_barrier_eV": {"r²SCAN": 0.82, "PBEsol": 0.82, "RPBE": 0.77}}, "lowest_route_along_[10-1-1]": {"hops_in_a_repeat": 10, "repeat_A": {"[1-210]": 2.7, "[10-1-1]": 6.33}, "highest_hop": 3, "migration_barrier_eV": {"r²SCAN": 3.01, "PBEsol": 3.14, "RPBE": 2.8}}}], "result": {"in the perfect crystal": {"carried_in_r²SCAN_by": "Si in place of Ru, with one Ru vacancy", "activation_energy_eV": {"r²SCAN": 4.32, "PBEsol": 4.62, "RPBE": 4.01}}, "along [1-210]": {"carried_in_r²SCAN_by": "Si in place of Ru, with one Ru vacancy", "activation_energy_eV": {"r²SCAN": 3.42, "PBEsol": 3.66, "RPBE": 3.19}}, "along [10-1-1]": {"carried_in_r²SCAN_by": "Si in place of Ru, with one Ru vacancy", "activation_energy_eV": {"r²SCAN": 4.0, "PBEsol": 4.21, "RPBE": 3.71}}, "segregation_energy_eV_negative_if_bound": {"r²SCAN": -1.07, "PBEsol": -1.08, "RPBE": -1.0}, "easiest_top_over_the_lowest_state_in_the_perfect_crystal_eV": {"r²SCAN": 2.36, "PBEsol": 2.58, "RPBE": 2.19}, "easiest_direction_less_the_perfect_crystal_eV": {"r²SCAN": -0.9, "PBEsol": -0.96, "RPBE": -0.83}, "agreement": "The methods agree on the sign. In r²SCAN, PBEsol and RPBE the activation energy is lower along the boundary. They span 0.13 eV, or 14% of the largest.", "with_the_segregation_energy_counted": {"about": "That difference plus the segregation energy is the change in the activation energy of the flux of Si, while it's dilute and in equilibrium with the perfect crystal. A strongly bound one soon fills its sites, and then gains less.", "easiest_direction_less_the_perfect_crystal_eV": {"r²SCAN": -1.97, "PBEsol": -2.04, "RPBE": -1.82}, "agreement": "The methods agree on the sign. In r²SCAN, PBEsol and RPBE that flux has a lower activation energy along the boundary. They span 0.22 eV, or 11% of the largest."}, "log10_rates": {"about": "The common logarithm of (kT/h) exp(−E/kT), per second, with that activation energy as E. The prefactor is assumed, and entropies and correlation are left out, so it may be off by a few powers of ten.", "at_100_C": {"easiest direction": {"r²SCAN": -33.3, "PBEsol": -36.5, "RPBE": -30.2, "spread": 6.3}, "perfect crystal": {"r²SCAN": -45.5, "PBEsol": -49.5, "RPBE": -41.3, "spread": 8.2}}, "at_400_C": {"easiest direction": {"r²SCAN": -12.5, "PBEsol": -14.3, "RPBE": -10.7, "spread": 3.6}, "perfect crystal": {"r²SCAN": -19.2, "PBEsol": -21.4, "RPBE": -16.9, "spread": 4.5}}}}, "structures": {"of": "Si in place of Ru, with one Ru vacancy, at the boundary, relaxed in r²SCAN", "cell_A": [[5.4082, 6.3328, 0.0], [-5.4082, 6.3328, 0.0], [0.0, 0.0, 25.3881]], "boundary_at_z_A": 12.69, "symbols": "Ru Ru Ru Ru Ru Ru Ru Ru Ru Ru Ru Ru Ru Ru Ru Ru Ru Ru Ru Ru Ru Ru Ru Ru Ru Ru Ru Ru Ru Ru Ru Ru Ru Ru Ru Ru Ru Ru Ru Ru Ru Ru Ru Ru Ru Ru Ru Ru Ru Ru Ru Ru Ru Ru Ru Ru Ru Ru Ru Ru Ru Ru Ru Ru Ru Ru Ru Ru Ru Ru Ru Ru Ru Ru Ru Ru Ru Ru Ru Ru Ru Ru Ru Ru Ru Ru Ru Ru Ru Ru Ru Ru Ru Ru Ru Ru Ru Ru Ru Ru Ru Ru Ru Ru Ru Ru Ru Ru Ru Ru Ru Ru Ru Ru Ru Ru Ru Ru Ru Ru Ru Ru Ru Ru Ru Ru Si", "lowest_form_A": [[-2.7, 10.18, 0.0], [-2.7, 7.59, 0.0], [-1.35, 12.03, 1.31], [-1.35, 9.3, 1.95], [-1.35, 9.3, 23.44], [-1.35, 12.03, 24.08], [0.0, 3.85, 0.0], [0.0, 1.26, 0.0], [1.35, 5.7, 1.31], [1.35, 2.97, 1.95], [1.35, 2.97, 23.44], [1.35, 5.7, 24.08], [0.0, 10.18, 0.0], [0.0, 7.59, 0.0], [1.35, 12.03, 1.31], [1.35, 9.3, 1.95], [1.35, 9.3, 23.44], [1.35, 12.03, 24.08], [2.7, 10.18, 0.0], [2.7, 7.59, 0.0], [4.06, 12.03, 1.31], [4.06, 9.3, 1.95], [4.06, 9.3, 23.44], [4.06, 12.03, 24.08], [-2.7, 7.3, 2.94], [-2.7, 11.05, 3.47], [-1.35, 9.06, 4.55], [-1.35, 6.48, 5.05], [-2.7, 10.79, 6.12], [-2.7, 8.2, 6.66], [-1.35, 12.52, 7.7], [-1.35, 9.93, 8.2], [-2.7, 7.93, 9.31], [-2.7, 11.68, 9.86], [-1.36, 9.68, 10.81], [-1.35, 6.99, 11.39], [-2.72, 11.35, 12.7], [-1.35, 6.99, 14.0], [-1.36, 9.68, 14.58], [-2.7, 11.68, 15.53], [-2.7, 7.93, 16.08], [-1.35, 9.93, 17.18], [-1.35, 12.52, 17.68], [-2.7, 8.2, 18.73], [-2.7, 10.79, 19.26], [-1.35, 6.48, 20.34], [-1.35, 9.06, 20.84], [-2.7, 11.05, 21.92], [-2.7, 7.3, 22.45], [0.0, 0.97, 2.94], [0.0, 4.72, 3.47], [1.35, 2.73, 4.56], [1.35, 0.14, 5.05], [0.0, 4.45, 6.13], [0.0, 1.86, 6.66], [1.36, 6.18, 7.72], [1.36, 3.6, 8.24], [0.01, 1.6, 9.33], [-0.0, 5.34, 9.84], [1.32, 3.35, 10.88], [1.35, 0.65, 11.4], [0.01, 4.98, 12.69], [1.35, 0.65, 13.99], [1.32, 3.35, 14.51], [-0.0, 5.34, 15.54], [0.0, 1.6, 16.06], [1.35, 3.6, 17.15], [1.36, 6.18, 17.67], [0.0, 1.86, 18.73], [0.0, 4.45, 19.26], [1.35, 0.14, 20.34], [1.35, 2.73, 20.83], [0.0, 4.72, 21.92], [0.0, 0.97, 22.45], [0.0, 7.3, 2.94], [0.0, 11.05, 3.46], [1.35, 9.07, 4.54], [1.35, 6.48, 5.05], [-0.0, 10.8, 6.1], [0.0, 8.19, 6.65], [1.36, 12.52, 7.7], [1.35, 9.92, 8.18], [-0.0, 7.92, 9.28], [-0.0, 11.7, 9.82], [1.35, 9.71, 10.74], [1.35, 6.96, 11.39], [0.1, 8.82, 12.69], [-0.01, 11.43, 12.69], [1.35, 6.96, 14.0], [1.35, 9.71, 14.65], [-0.0, 11.7, 15.57], [-0.0, 7.92, 16.11], [1.35, 9.92, 17.2], [1.36, 12.52, 17.69], [0.0, 8.19, 18.74], [-0.0, 10.8, 19.29], [1.35, 6.48, 20.34], [1.35, 9.07, 20.84], [0.0, 11.05, 21.92], [0.0, 7.3, 22.45], [2.7, 7.3, 2.94], [2.7, 11.05, 3.46], [4.06, 9.06, 4.55], [4.06, 6.48, 5.05], [2.71, 10.79, 6.11], [2.71, 8.19, 6.66], [4.06, 12.51, 7.71], [4.06, 9.93, 8.23], [2.71, 7.92, 9.29], [2.71, 11.69, 9.84], [4.11, 9.68, 10.85], [4.07, 7.01, 11.4], [2.65, 8.81, 12.69], [2.73, 11.4, 12.69], [4.07, 7.01, 13.99], [4.11, 9.68, 14.53], [2.71, 11.69, 15.55], [2.71, 7.92, 16.1], [4.06, 9.93, 17.15], [4.06, 12.52, 17.68], [2.71, 8.19, 18.73], [2.71, 10.79, 19.28], [4.06, 6.48, 20.34], [4.06, 9.06, 20.84], [2.7, 11.05, 21.92], [2.7, 7.3, 22.45], [-2.72, 8.71, 12.69]], "top_of_the_easiest_route_A": [[-2.7, 10.18, 0.0], [-2.7, 7.59, 0.0], [-1.35, 12.03, 1.31], [-1.35, 9.3, 1.95], [-1.35, 9.3, 23.44], [-1.35, 12.03, 24.08], [0.0, 3.85, 0.0], [0.0, 1.26, 0.0], [1.35, 5.7, 1.31], [1.35, 2.97, 1.95], [1.35, 2.97, 23.44], [1.35, 5.7, 24.08], [0.0, 10.18, 0.0], [0.0, 7.59, 0.0], [1.35, 12.03, 1.31], [1.35, 9.3, 1.95], [1.35, 9.3, 23.44], [1.35, 12.03, 24.08], [2.7, 10.18, 0.0], [2.7, 7.59, 0.0], [4.06, 12.03, 1.31], [4.06, 9.3, 1.95], [4.06, 9.3, 23.44], [4.06, 12.03, 24.08], [-2.7, 7.3, 2.94], [-2.7, 11.05, 3.46], [-1.35, 9.06, 4.54], [-1.35, 6.46, 5.05], [-2.72, 10.79, 6.09], [-2.7, 8.19, 6.64], [-1.34, 12.51, 7.74], [-1.34, 9.93, 8.14], [-2.72, 7.92, 9.29], [-2.72, 11.57, 9.85], [-1.42, 7.02, 11.41], [-2.7, 11.49, 12.9], [-1.37, 7.0, 14.0], [-1.42, 9.67, 14.56], [-2.72, 11.69, 15.57], [-2.71, 7.95, 16.1], [-1.36, 9.95, 17.17], [-1.36, 12.53, 17.69], [-2.71, 8.21, 18.74], [-2.71, 10.8, 19.27], [-1.36, 6.48, 20.34], [-1.36, 9.07, 20.84], [-2.71, 11.06, 21.93], [-2.71, 7.3, 22.46], [0.0, 0.97, 2.93], [0.0, 4.72, 3.46], [1.35, 2.72, 4.55], [1.36, 0.13, 5.04], [0.01, 4.44, 6.11], [0.01, 1.85, 6.64], [1.36, 6.14, 7.73], [1.36, 3.6, 8.23], [0.01, 1.62, 9.3], [0.03, 5.31, 9.84], [2.2, 3.05, 11.59], [1.36, 0.59, 11.42], [-0.06, 2.5, 12.62], [0.01, 5.1, 12.71], [1.36, 0.68, 14.0], [1.4, 3.35, 14.5], [-0.01, 5.37, 15.57], [0.0, 1.62, 16.12], [1.35, 3.62, 17.16], [1.34, 6.2, 17.69], [-0.0, 1.88, 18.75], [0.0, 4.47, 19.29], [1.35, 0.15, 20.34], [1.35, 2.74, 20.84], [0.0, 4.73, 21.93], [-0.0, 0.97, 22.46], [0.0, 7.3, 2.94], [0.0, 11.05, 3.45], [1.36, 9.05, 4.54], [1.36, 6.46, 5.05], [0.01, 10.79, 6.08], [0.01, 8.18, 6.64], [1.37, 12.52, 7.69], [1.36, 9.91, 8.16], [0.04, 7.88, 9.26], [0.02, 11.7, 9.8], [1.4, 9.68, 10.72], [1.37, 6.92, 11.4], [-0.05, 8.86, 12.64], [-0.01, 11.47, 12.78], [1.33, 7.03, 14.01], [1.35, 9.71, 14.64], [-0.01, 11.7, 15.56], [-0.01, 7.94, 16.11], [1.34, 9.94, 17.21], [1.34, 12.54, 17.7], [-0.01, 8.21, 18.76], [-0.01, 10.81, 19.29], [1.35, 6.48, 20.35], [1.35, 9.07, 20.85], [-0.0, 11.06, 21.94], [-0.0, 7.31, 22.46], [2.71, 7.3, 2.93], [2.71, 11.05, 3.45], [4.06, 9.06, 4.55], [4.06, 6.46, 5.06], [2.71, 10.78, 6.09], [2.71, 8.18, 6.64], [4.07, 12.51, 7.72], [4.06, 9.9, 8.17], [2.7, 7.89, 9.27], [2.7, 11.69, 9.79], [4.03, 9.7, 10.73], [4.03, 6.94, 11.4], [2.64, 8.83, 12.69], [2.7, 11.43, 12.71], [4.07, 7.07, 14.02], [4.04, 9.7, 14.61], [2.7, 11.7, 15.6], [2.7, 7.95, 16.14], [4.05, 9.95, 17.2], [4.05, 12.54, 17.7], [2.7, 8.2, 18.75], [2.7, 10.81, 19.3], [4.05, 6.48, 20.35], [4.06, 9.07, 20.85], [2.7, 11.06, 21.93], [2.7, 7.31, 22.46], [-1.12, 9.68, 10.57]]}, "notes_on_the_results": {"doubts": ["For Si as an interstitial, or on a site beside an interstitial Ru atom, at the boundary: its highest hop along [10-1-1] moves 5 atoms at once, by 8.1 Å in all, in a cell only 8.3 Å wide, so its barrier may depend on that width."]}, "run_times": ["search for forms and paths on the learned potential PET-MAD, 19 runs (95 to 129 atoms): 2 to 2,188 s each on 8 vCPUs (AMD EPYC, Intel Xeon).", "search for forms and paths on the learned potential PET-MAD, 2 runs (127 to 129 atoms): 580 to 5,078 s each on 16 vCPUs (AMD EPYC, Intel Xeon).", "r²SCAN relaxations of forms, paths and saddles in the DFT code, 62 runs (95 to 129 atoms): 38 to 5,970 s each on 8 vCPUs (AMD EPYC, AMD EPYC 9755, Intel Xeon, Intel Xeon 6975P-C).", "r²SCAN single point, with a search for lower electronic states, in the DFT code, 16 runs (127 to 129 atoms): 40 to 91 s each on one H100.", "PBEsol stresses of the perfect crystal, for its lattice, in the DFT code (2 atoms): 13 s on 16 vCPUs (AMD EPYC).", "PBEsol single point, with a search for lower electronic states, in the DFT code, 8 runs (127 to 129 atoms): 20 to 23 s each on one H100.", "RPBE stresses of the perfect crystal, for its lattice, in the DFT code (2 atoms): 13 s on 16 vCPUs (AMD EPYC).", "RPBE single point, with a search for lower electronic states, in the DFT code, 8 runs (127 to 129 atoms): 20 to 35 s each on one H100.", "r²SCAN single point, with a search for lower electronic states, in the DFT code (128 atoms): 682 s on 16 vCPUs (AMD EPYC).", "PBEsol single point, with a search for lower electronic states, in the DFT code (128 atoms): 284 s on 16 vCPUs (AMD EPYC).", "RPBE single point, with a search for lower electronic states, in the DFT code (128 atoms): 331 s on 16 vCPUs (AMD EPYC).", "r²SCAN single point, with a search for lower electronic states, in the DFT code, 6 runs (95 to 96 atoms): 676 to 1,198 s each on 8 vCPUs (AMD EPYC, AMD EPYC 9755, Intel Xeon 6975P-C).", "PBEsol single point, with a search for lower electronic states, in the DFT code, 4 runs (95 to 96 atoms): 238 to 404 s each on 8 vCPUs (AMD EPYC, AMD EPYC 9755).", "RPBE single point, with a search for lower electronic states, in the DFT code, 4 runs (95 to 96 atoms): 251 to 828 s each on 8 vCPUs (AMD EPYC, AMD EPYC 9755, Intel Xeon Platinum 8488C)."]}